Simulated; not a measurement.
{"formula": "Fr3InGa8", "space_group": "I-4m2", "property": "orbital make-up of the electronic states", "method": {"name": "r²SCAN, with Löwdin's projections of the states", "program": "our DFT code", "known_error": "In our tests on 61 crystals, our DFT code and VASP agreed within 0.05 eV on a centre and 1 point on a share nine times in ten, but another choice of orbitals often changes a share by 10 to 60% of itself, and typically moves a centre by 0.1 eV, or by 0.3 for an early metal's d and 0.7 for a metal's p."}, "notes": ["Our DFT code projects the states on free atoms' orbitals, made orthogonal by Löwdin's method, and our own script averages over energy, so counts and shares are approximate.", "A shell's centre is the mean energy of the middle 80% of its filled states, over all its element's atoms, and its marks are the means around their 10% and 90% points. Its count includes its share of the bonds, so a formally empty shell has one too.", "Energies are from the valence-band top, and states are counted down to −17 eV. A shell may have gaps between its marks, so its centre is a mean and needn't be a level. Weight in a distant band can pull a mark far out, and the centre too.", "The shares of the highest filled and the lowest empty state are means over any states that are degenerate with them. Those within 0.3 eV can differ, since a flatter band nearby can outweigh that state.", "The rest of the states lies in shells that aren't named, such as most elements' outer s, or in no orbital, as between the atoms. Most metals' empty p shells aren't projected on, so their neighbours' counts and shares take in part of that weight.", "These states are calculated without spin–orbit coupling, which would split In 5p.", "The remaining notes are on the crystal's structure and ground state.", "Nearly all the compounds of Fr from which the hull is built are copies of like elements' compounds, so a missing competing phase is likelier than usual."], "caution": "The crystal's structure or ground state is in some doubt; see the notes after the results.", "structure": {"cell": {"a": 6.549, "c": 15.798}, "sites": [["Fr", "2a", 0, 0, 0], ["Fr", "4f", 0, 0.5, 0.1292], ["In", "2b", 0, 0, 0.5], ["Ga", "8i", 0.2085, 0, 0.2254], ["Ga", "8i", 0.3123, 0, 0.3816]], "relaxed_in": "r²SCAN", "starting_structure": "a guess, made by putting other elements into another crystal's structure, with its cell estimated from like compounds, by learned potentials and a fit to DFT's volumes"}, "values": {"filled_shells": {"In 5s": {"electrons_per_atom": 1.1, "centre_eV": -5.64, "lower_mark_eV": -8.4, "upper_mark_eV": -2.6}, "In 5p": {"electrons_per_atom": 2.2, "centre_eV": -2.49, "lower_mark_eV": -7.5, "upper_mark_eV": -0.7}, "Ga 4s": {"electrons_per_atom": 1.1, "centre_eV": -5.91, "lower_mark_eV": -9.8, "upper_mark_eV": -2.7}, "Ga 4p": {"electrons_per_atom": 2.1, "centre_eV": -2.91, "lower_mark_eV": -8.3, "upper_mark_eV": -0.6}}, "shares_within_0.3_eV_of_the_valence_band_top_percent": {"Ga 4p": 80, "Ga 4s": 9, "In 5p": 6, "the rest": 5}, "shares_within_0.3_eV_of_the_conduction_band_bottom_percent": {"Ga 4p": 62, "Ga 4s": 20, "In 5p": 5, "In 5s": 1, "the rest": 11}, "shares_of_the_highest_filled_state_percent": {"Ga 4p": 88, "In 5p": 5, "Ga 4s": 4, "the rest": 3}, "shares_of_the_lowest_empty_state_percent": {"Ga 4p": 53, "Ga 4s": 33, "In 5s": 3, "In 5p": 3, "the rest": 8}}, "ground_state": {"method": "r²SCAN", "program": "our DFT code", "energy_above_hull_meV_per_atom": 0, "magnetic_order": "none"}, "notes_on_the_results": {"notes": ["The remaining notes are on the crystal's structure and ground state.", "In r²SCAN, a gap as narrow as this crystal's is often half the real one, or less."]}, "run_times": {"this_property": ["Our DFT code, r²SCAN single point with density of states (12 atoms, 5×5×5 k-mesh, 9×9×9 k-mesh for the density of states): 55 s on 16 vCPUs (Intel Xeon)."]}}